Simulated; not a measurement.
{"film": "amorphous In–Ga–Zn oxide (In:Ga:Zn = 5:1:6)", "defect": "one H in an oxygen vacancy", "series": "Single H atoms in oxygen vacancies in amorphous In–Ga–Zn oxide (In:Ga:Zn = 5:1:6), from site to site", "method": "Plane-wave PAW DFT in our DFT code, at the one k-point (¼, ¼, ¼) and at the film's own fixed lattice. r²SCAN found the structures, with the middle of a smooth cutoff at 330 eV in the searches and then at 540 eV. HSE06, DD-PBE0 and HISS are single points at those structures, at 510 eV. DD-PBE0 has 1/ε∞ = 0.256 of exact exchange, by the film's calculated ε∞, and HISS is a double range-separated hybrid. An even number of electrons was relaxed without spin, and then tested for a lower magnetic state in r²SCAN, but in the hybrids only at saddles with a narrow gap. \"HSE06, relaxed\" is no single point, but has each structure converged again in HSE06. At each charge DFT relaxed starting structures about the site, and for a full shell that stayed there a learned potential proposed more. The lowest form at the site was taken, which needn't be the lowest in the cell. Where hops were searched, it then settled, step by step, into any lower minimum that it reaches with its electrons kept, either over less than 0.2 eV or, if that minimum is no hop away, by a way no higher than its lowest hop. Values are for the settled form unless they say otherwise. Only forms with the H on metal were searched, and a hydroxyl beside trapped electrons may lie lower. Further electrons count as the defect's if a metal within 4.2 Å of the H has a good share of them, so their trap may be a new bond beside it. Some starts at −1 moved metals or an O by 1 to 3 Å to make room for one, and how fast such a form arises is unknown. The learned potential followed up only the first round of those starts, and only where that gave a new or lower form. A hop moves an O or H by over 1.5 Å to another site, or changes what an H is bonded to. It keeps any trapped electrons at every minimum and saddle on its way, and in r²SCAN has a barrier back of at least 0.15 eV. Its barrier is r²SCAN's highest saddle over the start, with no zero-point energy or correction for images. Where it has several, those within 0.1 eV of that one were tested too, and some lower ones, as where its prefactor is large. Its rate adds the waiting time over any of them that lengthens the wait by a quarter or more in some method. An untested one may still be the slowest. A rate is along that one way, and counts no time in any minimum but the start. A hop's end may fall further. A single hop may be undone, so these aren't the activation energies of diffusion. Climbing-image nudged elastic bands (NEBs) ran towards the likeliest neighbouring minima. A saddle was sought at each hump, and any that converged was relaxed down both sides, until saddles, or NEBs with no hump, joined the two ends, or a few rounds had run. The lowest hops found are given, with each sort of end in turn. Rates are from harmonic transition-state theory with quantum modes and no thermal expansion, times Skodje and Truhlar's tunnelling factor for a parabolic barrier. A prefactor is one saddle's rate divided by exp(−barrier/kT), so it includes the zero-point energy, which the barrier leaves out. Every method's rate has r²SCAN's prefactor, in which any other mode within 15 cm⁻¹ of zero counts as 15. The modes are the whole cell's, at the lower cutoff. Structures and charges are r²SCAN's. In, Ga and Zn count as bonded to O within 2.65, 2.35 and 2.5 Å, and to H within 2.45, 2.2 and 2.25. A bond to O is broken or made if it passes that by 0.15 Å on both sides. Coordinates are in Å from the O, the vacant site, the H or the middle of two H.", "film's_making": "The film is modelled by 7 cubic, periodic and stoichiometric cells of 162 atoms, with no surface and no hydrogen of their own. A learned potential cooled each from a melt, at 10 K/ps from 1,900 to 700 K, at no pressure. 1 more of this film's cells was dropped for beginning to crystallise. r²SCAN relaxed the cells to zero pressure, though a cube keeps a shear stress of about 1 GPa, and aged them: it put a vacancy (neutral, and +2) or a proton at each O, or a hydride beside each metal atom, relaxed, undid that and relaxed again, and kept any form that was over 0.04 eV lower with no O–O or metal–metal bond. A wider search can still find lower ones. A sputtered or ALD film isn't made so, and its structure may differ.", "known_errors": "At 34 sites r²SCAN's search was repeated with twice the effort and another seed. Of their 50 lowest barriers, 37 stayed within 0.05 eV. The rest moved by a median of 24%, and three several-fold, mostly as the defect began in another form. At the full cutoff and with opposite finite differences, 12 hops' r²SCAN prefactors moved by 0.08 of a decade (root mean square; 20%), but the harmonic approximation itself wasn't tested. Converged again in cells eight times as large, in r²SCAN at the lower cutoff, 61 barriers moved by 0.10 eV (root mean square; 12% of their mean), and most where the defect rearranges the film widely. Nine more had saddles whose filled level lay over r²SCAN's conduction edge or within 0.3 eV of it, and at least four of those ionised. Even with their electrons kept at the defect, the nine fell by 25% on average (17% in HSE06 at those structures), and two by over 75%. At the same structures, 31 r²SCAN barriers differed in VASP by 0.05 eV (root mean square; 6%). Against the RPA at the same structures, 36 barriers of defects with H were on average 12% lower in r²SCAN, and 7 to 8% in HSE06 and DD-PBE0, while HISS's scattered by 12%. For 24 of bare vacancies, the root mean square difference was 5% in HSE06 and DD-PBE0, 10% in r²SCAN and 14% in HISS.", "lab_check": "We found no measured barrier or rate that is known to be this defect's, so these values are unchecked. Models of films' anneals and transistors' drift that were built on like calculations have missed their tests against measurements.", "cell": {"atoms": "In30 Ga6 Zn36 O90", "side_Å": 12.78, "film's_density_g/cm³": 6.14}, "site": "cell 3, site 97 (In4), an O that was chosen at random, apart from its cell's others", "charges": [{"charge": "+1", "start": {"vacant_O_site_in_the_perfect_film": {"its_metals_(and_how_many_O_each_has)": "In at 1.99 Å (4 O), In at 2.19 Å (6 O), In at 2.20 Å (6 O), In at 2.24 Å (6 O)", "Bader_charge_e": -1.27, "electron's_potential_energy_over_the_mean_at_O_eV": -0.41}, "hydrogen_is": "H on metal", "hydrogen": [{"nearest_O_Å": 2.374, "its_metals": "In at 1.71 Å (3 O), In at 2.25 Å (5 O), In at 2.45 Å (5 O)", "Bader_charge_e": -0.42}]}, "search": "36 relaxations at neighbouring places, 24 NEBs and 27 saddles", "hops": [{"hop": "from H on metal to a hydroxyl", "saddles_on_the_way": 1, "H_moves_Å": [2.59], "film's_change": {"furthest_move": "In by 0.39 Å", "bonds_made": "1 Zn–O"}, "saddle": {"its_unstable_mode_moves_most": "H", "hydrogen": [{"nearest_O_Å": 1.566, "its_metals": "In at 1.80 Å (3 O), In at 2.30 Å (5 O)", "Bader_charge_e": -0.08}], "atoms_within_3.5_Å_of_the_moving_H_xyz": "H 0.00 0.00 0.00; O 0.18 1.03 -1.16; In 1.12 -0.98 1.01; In -1.00 -0.49 -2.01; O 2.73 -0.15 -0.13; Zn 2.07 1.58 -0.86; O -2.23 0.33 1.65; Zn -2.25 1.74 0.36; In -2.09 -1.72 1.32; O -2.25 -1.96 -0.87; O 0.26 -2.29 -2.22; O 1.90 0.23 2.57; O -2.69 1.06 -1.46; O -0.84 3.12 0.44; Zn -0.88 0.60 3.13; Zn -0.31 2.97 -1.47; O -0.44 -1.42 3.13; Zn 0.67 2.96 1.68", "imaginary_wavenumber_cm⁻¹": 930}, "end": {"hydrogen_is": "a hydroxyl", "hydrogen": [{"nearest_O_Å": 0.97, "next_O_Å": 2.2, "between_those_O_Å": 2.75, "nearest_O's_metals": "Zn at 2.09 Å (4 O), Zn at 2.17 Å (4 O), In at 2.21 Å (5 O)", "Bader_charge_e": 0.54}], "trapped_electrons": {"of_the_highest_filled_level": "In with 3 O has 25% (and gains 0.85 e)"}}, "end_over_the_start_eV": {"r²SCAN": -0.67, "HSE06": -0.75, "DD-PBE0": -0.73, "HISS": -0.55, "HSE06, relaxed": -0.75}, "barrier_eV": {"r²SCAN": 0.67, "HSE06": 0.71, "DD-PBE0": 0.72, "HISS": 0.86, "HSE06, relaxed": 0.71}, "barrier's_range_across_methods": {"eV": 0.19, "percent_of_their_mean": 26}, "zero-point_change_eV": -0.06, "rates": {"100 °C": {"prefactor_THz": 32.0, "log10_of_the_rate_per_second": {"r²SCAN": 4.5, "HSE06": 3.9, "DD-PBE0": 3.7, "HISS": 1.9, "HSE06, relaxed": 3.9}, "range_in_decades": 2.6, "H's_rate_over_D's": 2.5}, "250 °C": {"prefactor_THz": 17.0, "log10_of_the_rate_per_second": {"r²SCAN": 6.8, "HSE06": 6.4, "DD-PBE0": 6.3, "HISS": 4.9, "HSE06, relaxed": 6.4}, "range_in_decades": 1.9, "H's_rate_over_D's": 1.9}, "400 °C": {"prefactor_THz": 13.0, "log10_of_the_rate_per_second": {"r²SCAN": 8.1, "HSE06": 7.8, "DD-PBE0": 7.7, "HISS": 6.7, "HSE06, relaxed": 7.8}, "range_in_decades": 1.4, "H's_rate_over_D's": 1.7}}}, {"hop": "from H on metal to a hydroxyl", "saddles_on_the_way": 1, "H_moves_Å": [2.24], "film's_change": {"furthest_move": "O by 0.34 Å"}, "saddle": {"its_unstable_mode_moves_most": "H", "hydrogen": [{"nearest_O_Å": 1.483, "its_metals": "In at 1.85 Å (3 O), In at 2.21 Å (5 O), In at 2.39 Å (5 O)", "Bader_charge_e": -0.06}], "atoms_within_3.5_Å_of_the_moving_H_xyz": "H 0.00 0.00 0.00; O -0.23 -0.49 -1.38; In 0.61 0.70 1.60; In -1.15 -1.88 -0.02; In -1.57 1.38 -1.17; O -2.79 -0.18 -0.08; O 2.22 1.66 0.59; O -0.38 2.82 -0.30; O 2.66 -1.10 0.24; Zn 1.34 -0.67 -2.55; O -1.73 -1.83 2.00; Ga 3.17 0.52 -0.48; O 1.44 -0.77 2.94; O 0.49 -3.35 0.11; In -2.64 0.02 2.13", "imaginary_wavenumber_cm⁻¹": 897}, "end": {"hydrogen_is": "a hydroxyl", "hydrogen": [{"nearest_O_Å": 0.974, "next_O_Å": 2.45, "between_those_O_Å": 3.14, "nearest_O's_metals": "Zn at 2.04 Å (4 O), In at 2.22 Å (5 O), In at 2.64 Å (5 O)", "Bader_charge_e": 0.54}], "trapped_electrons": {"of_the_highest_filled_level": "In with 3 O has 24% (and gains 0.83 e)"}}, "end_over_the_start_eV": {"r²SCAN": -0.35, "HSE06": -0.48, "DD-PBE0": -0.47, "HISS": -0.37, "HSE06, relaxed": -0.48}, "barrier_eV": {"r²SCAN": 0.68, "HSE06": 0.73, "DD-PBE0": 0.75, "HISS": 0.91, "HSE06, relaxed": 0.73}, "barrier's_range_across_methods": {"eV": 0.23, "percent_of_their_mean": 30}, "zero-point_change_eV": -0.06, "rates": {"100 °C": {"prefactor_THz": 18.0, "log10_of_the_rate_per_second": {"r²SCAN": 4.0, "HSE06": 3.4, "DD-PBE0": 3.2, "HISS": 0.9, "HSE06, relaxed": 3.3}, "range_in_decades": 3.1, "H's_rate_over_D's": 2.5}, "250 °C": {"prefactor_THz": 9.0, "log10_of_the_rate_per_second": {"r²SCAN": 6.4, "HSE06": 5.9, "DD-PBE0": 5.8, "HISS": 4.2, "HSE06, relaxed": 5.9}, "range_in_decades": 2.2, "H's_rate_over_D's": 1.9}, "400 °C": {"prefactor_THz": 6.7, "log10_of_the_rate_per_second": {"r²SCAN": 7.7, "HSE06": 7.4, "DD-PBE0": 7.2, "HISS": 6.0, "HSE06, relaxed": 7.3}, "range_in_decades": 1.7, "H's_rate_over_D's": 1.7}}}, {"hop": "from H on metal to a hydroxyl", "saddles_on_the_way": 1, "H_moves_Å": [2.42], "film's_change": {"furthest_move": "In by 1.14 Å", "move_over_0.5_Å": "2 In, 1 Zn and 3 O", "bonds_broken": "2 In–O and 2 Zn–O", "bonds_made": "2 In–O and 4 Zn–O"}, "saddle": {"its_unstable_mode_moves_most": "H", "hydrogen": [{"nearest_O_Å": 1.455, "its_metals": "In at 1.90 Å (3 O), In at 2.16 Å (5 O)", "Bader_charge_e": -0.03}], "atoms_within_3.5_Å_of_the_moving_H_xyz": "H 0.00 0.00 0.00; O -1.08 -0.95 0.23; In 1.59 1.04 -0.08; In -0.23 -1.20 -1.79; In -2.49 0.76 0.12; O 0.25 0.81 2.59; O -1.98 0.48 -1.93; In 0.95 -1.30 2.34; O 2.50 -0.29 1.35; O -1.63 2.58 0.77; O 0.48 0.02 -3.38; O 1.42 -2.73 -1.58; Zn -0.03 2.75 2.12", "imaginary_wavenumber_cm⁻¹": 1050}, "end": {"hydrogen_is": "a hydroxyl", "hydrogen": [{"nearest_O_Å": 0.981, "next_O_Å": 2.05, "between_those_O_Å": 3.03, "nearest_O's_metals": "In at 2.26 Å (5 O), In at 2.29 Å (6 O), In at 2.46 Å (5 O)", "Bader_charge_e": 0.56}], "trapped_electrons": {"of_the_highest_filled_level": "In with 4 O has 11% (and gains 0.67 e), In with 5 O has 6% (and gains 0.40 e)", "closest_of_those_metals": "In–In at 2.90 Å, against 3.63 in the perfect film"}}, "end_over_the_start_eV": {"r²SCAN": -0.58, "HSE06": -0.57, "DD-PBE0": -0.56, "HISS": -0.41, "HSE06, relaxed": -0.56}, "barrier_eV": {"r²SCAN": 0.78, "HSE06": 0.9, "DD-PBE0": 0.92, "HISS": 1.14, "HSE06, relaxed": 0.9}, "barrier's_range_across_methods": {"eV": 0.36, "percent_of_their_mean": 39}, "zero-point_change_eV": -0.09, "rates": {"100 °C": {"prefactor_THz": 300.0, "log10_of_the_rate_per_second": {"r²SCAN": 4.0, "HSE06": 2.3, "DD-PBE0": 2.1, "HISS": -0.9, "HSE06, relaxed": 2.3}, "range_in_decades": 4.8, "H's_rate_over_D's": 3.1}, "250 °C": {"prefactor_THz": 120.0, "log10_of_the_rate_per_second": {"r²SCAN": 6.6, "HSE06": 5.4, "DD-PBE0": 5.2, "HISS": 3.1, "HSE06, relaxed": 5.4}, "range_in_decades": 3.5, "H's_rate_over_D's": 2.1}, "400 °C": {"prefactor_THz": 79.0, "log10_of_the_rate_per_second": {"r²SCAN": 8.1, "HSE06": 7.1, "DD-PBE0": 7.0, "HISS": 5.4, "HSE06, relaxed": 7.1}, "range_in_decades": 2.7, "H's_rate_over_D's": 1.8}}}]}], "note_on_the_runs": "A run of rough relaxations has up to four, with the time of all and the steps of the longest.", "run_times": ["rough r²SCAN relaxations of a search, in our DFT code, 9 runs (162 atoms): 301 to 626 s each on 8 vCPUs (AMD EPYC).", "rough r²SCAN bands, with their saddles and descents, in our DFT code, 24 runs (162 atoms): 212 to 2,019 s each on 8 vCPUs (AMD EPYC).", "r²SCAN saddle search and single point, in our DFT code, 3 runs (162 atoms): 293 to 370 s each on 8 vCPUs (AMD EPYC).", "single points in HSE06, DD-PBE0, HISS, with the search for lower states, in our DFT code, 6 runs (162 atoms): 38 to 50 s each on one H200.", "HSE06 saddle search and single point, in our DFT code, 3 runs (162 atoms): 29 to 35 s each on one H200.", "r²SCAN relaxation and single point, in our DFT code, 3 runs (162 atoms): 247 to 290 s each on 8 vCPUs (AMD EPYC).", "HSE06 relaxation and single point, in our DFT code, 3 runs (162 atoms): 21 to 22 s each on one H200.", "the whole cell's rough r²SCAN force constants, by finite differences, in our DFT code, 4 runs (162 atoms): 161 to 176 s each on one H200."]}